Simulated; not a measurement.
{"material": "amorphous Si₈₈Ta₁₂ oxide", "family": "silicate, aluminate and oxynitride glasses", "design": {"Al": 0, "Mg": 0, "Sr": 0, "La": 0, "Y": 0, "Sc": 0, "Ta": 12, "Ti": 0, "nitrogen": 0}, "nominal_atomic_percent": {"Si": 28.76, "Ta": 3.92, "O": 67.32}, "method": "One small cell of this glass, which a learned potential quenched from the melt. r²SCAN in the DFT code relaxed the atoms without spin, in a cell whose volume the potential had set, and HSE06 was run on the result. A gap lies between a cell's highest filled and lowest empty levels at Γ, so tail and defect states count. The formation energy is from the elements' crystals and O₂ and N₂ molecules, with no correction. The quench is many orders of magnitude faster than any real melt's, and the glass has no hydrogen or pores, so a deposited film may be denser or lighter. This composition may crystallise or unmix when it is really melted.", "check_against_measurements": "None of these values has been checked against measurements.", "atoms_in_the_cell": {"O": 53, "Si": 24, "Ta": 2}, "shows_crystalline_order": false, "formation_energy_ev_per_atom": -2.936, "r2scan_gap_ev": 5.253, "hse06_gap_ev": 6.485, "relaxation": {"converged": true, "steps": 5, "energy_change_ev": -0.097, "largest_force_left_ev_per_angstrom": 0.03}, "structure_from_the_learned_potential": {"cubic_cell_side_angstrom": 10.686, "positions_angstrom": {"O": [[4.531, 10.276, 4.501], [7.853, 4.363, 6.801], [7.857, 8.874, 6.778], [7.942, 9.912, 9.214], [3.282, 2.087, 7.546], [0.138, 5.696, 8.578], [5.629, 3.228, 7.736], [2.867, 1.464, 0.801], [2.659, 5.504, 8.338], [7.756, 3.144, 4.394], [3.398, 3.871, 10.156], [3.864, 4.369, 6.265], [6.133, 6.505, 4.373], [9.019, 7.04, 2.786], [8.836, 1.407, 2.614], [1.005, 2.95, 8.565], [6.26, 1.33, 3.307], [5.641, 5.523, 1.661], [0.304, 4.165, 0.078], [6.785, 0.244, 5.631], [2.378, 6.382, 5.838], [2.614, 10.324, 2.784], [3.962, 8.068, 3.12], [9.715, 2.755, 6.014], [9.411, 0.097, 5.65], [9.128, 7.636, 8.651], [6.35, 7.955, 8.788], [2.116, 5.951, 0.37], [4.911, 3.051, 1.277], [6.83, 8.242, 2.109], [9.171, 3.73, 8.988], [1.911, 0.214, 8.761], [4.864, 2.05, 5.452], [4.434, 6.493, 9.898], [0.433, 7.167, 4.252], [8.121, 9.095, 4.203], [3.679, 8.822, 8.898], [2.267, 8.875, 5.016], [9.483, 5.101, 4.675], [7.339, 3.397, 1.847], [2.211, 9.669, 0.3], [0.498, 0.577, 1.662], [9.138, 9.574, 1.827], [1.046, 8.28, 9.131], [4.55, 6.858, 7.274], [6.607, 4.337, 10.171], [9.585, 0.967, 8.085], [0.369, 7.744, 6.762], [0.292, 5.352, 2.417], [0.981, 1.21, 6.584], [7.349, 1.779, 9.059], [9.199, 0.888, 0.046], [2.309, 3.792, 1.834]], "Si": [[4.768, 7.595, 8.719], [8.539, 0.707, 9.287], [0.007, 7.31, 8.299], [1.793, 1.635, 7.934], [10.058, 1.269, 6.555], [8.688, 3.904, 5.477], [6.131, 4.098, 1.037], [8.041, 9.909, 5.573], [1.366, 7.584, 5.482], [2.208, 9.416, 9.384], [10.115, 6.119, 3.558], [4.405, 2.913, 6.739], [3.164, 5.467, 9.886], [5.577, 0.813, 4.704], [8.324, 8.504, 2.729], [7.809, 8.555, 8.361], [1.218, 4.847, 1.216], [3.36, 2.997, 0.865], [9.584, 0.435, 1.548], [3.399, 5.764, 6.903], [7.549, 2.309, 3.032], [3.326, 9.386, 3.873], [2.04, 0.176, 1.38], [0.038, 4.152, 9.158]], "Ta": [[5.554, 7.028, 2.83], [7.306, 3.597, 8.559]]}}, "structure_relaxed_by_dft": {"cubic_cell_side_angstrom": 10.686, "positions_angstrom": {"O": [[4.491, 10.307, 4.518], [7.816, 4.342, 6.785], [7.902, 8.874, 6.762], [7.944, 9.905, 9.203], [3.263, 2.113, 7.551], [0.161, 5.693, 8.579], [5.583, 3.27, 7.783], [2.824, 1.484, 0.792], [2.69, 5.49, 8.343], [7.797, 3.1, 4.407], [3.43, 3.905, 10.194], [3.868, 4.377, 6.238], [6.158, 6.581, 4.304], [9.009, 7.039, 2.836], [8.822, 1.344, 2.631], [0.978, 2.933, 8.57], [6.253, 1.313, 3.341], [5.629, 5.469, 1.686], [0.305, 4.152, 0.074], [6.762, 0.231, 5.663], [2.407, 6.401, 5.833], [2.594, 10.351, 2.785], [3.965, 8.099, 3.134], [9.73, 2.782, 6.071], [9.39, 0.15, 5.639], [9.147, 7.638, 8.649], [6.369, 7.953, 8.762], [2.104, 5.965, 0.357], [4.89, 2.999, 1.331], [6.845, 8.236, 2.084], [9.152, 3.769, 8.996], [1.917, 0.222, 8.767], [4.878, 2.061, 5.486], [4.431, 6.531, 9.905], [0.463, 7.146, 4.246], [8.111, 9.144, 4.178], [3.694, 8.835, 8.874], [2.242, 8.895, 5.014], [9.484, 5.089, 4.677], [7.335, 3.345, 1.864], [2.246, 9.664, 0.299], [0.479, 0.553, 1.612], [9.148, 9.538, 1.79], [1.069, 8.285, 9.121], [4.567, 6.851, 7.274], [6.587, 4.272, 10.206], [9.64, 0.937, 8.095], [0.378, 7.736, 6.757], [0.266, 5.36, 2.399], [0.996, 1.202, 6.569], [7.369, 1.763, 8.956], [9.146, 0.902, 0.052], [2.298, 3.815, 1.837]], "Si": [[4.781, 7.604, 8.705], [8.558, 0.694, 9.263], [0.029, 7.307, 8.296], [1.782, 1.631, 7.929], [10.072, 1.284, 6.56], [8.692, 3.898, 5.491], [6.113, 4.044, 1.075], [8.043, 9.935, 5.563], [1.378, 7.587, 5.483], [2.23, 9.421, 9.382], [10.118, 6.112, 3.57], [4.395, 2.934, 6.753], [3.174, 5.488, 9.893], [5.565, 0.81, 4.735], [8.324, 8.502, 2.724], [7.83, 8.553, 8.338], [1.211, 4.859, 1.206], [3.346, 3.008, 0.881], [9.564, 0.406, 1.535], [3.41, 5.767, 6.906], [7.551, 2.266, 3.053], [3.309, 9.399, 3.875], [2.032, 0.176, 1.367], [0.022, 4.146, 9.162]], "Ta": [[5.54, 7.049, 2.772], [7.289, 3.586, 8.56]]}}, "run_times": ["a learned potential's quench at 7 K/ps in LAMMPS, 4 melts to a run, 4 runs (401 atoms): 4,450 to 4,543 s each on 4 vCPUs (AMD EPYC).", "a learned potential's quench of 6 small cells in LAMMPS (83 atoms): 242 s on 4 vCPUs (AMD EPYC).", "r²SCAN relaxation, 6 runs (79 to 83 atoms): 45 to 118 s each on 16 vCPUs (AMD EPYC, Intel Xeon).", "r²SCAN single point, 6 runs (79 to 83 atoms): 9 to 10 s each on 16 vCPUs (AMD EPYC).", "HSE06 single point, 6 runs (79 to 83 atoms): 19 to 29 s each on 16 vCPUs (AMD EPYC, Intel Xeon)."]}